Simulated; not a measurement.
{"material": "P4₂/mnm FeGa₃(001) on F-43m NbFeSb(100)", "family": "junctions of semiconductors and insulators", "design": {"substrate": "NbFeSb", "film": "FeGa3", "fit": 1}, "method": "One abrupt interface between two stoichiometric slabs in vacuum, at 0 K, with the film strained to the substrate. Indices are on the axes of each space group's standard setting. Each crystal was relaxed beforehand in r²SCAN+rVV10 in VASP. The learned potential PET-MAD ranked its faces and endings, and with D3 chose the arrangement, and but for magnetic metals and some other magnets set the film's thinning and inner displacements and each slab's far face, which DFT holds as they are. r²SCAN+rVV10 in our DFT code (PAW, 480 eV, dipole correction) relaxed up to 6 Å on each side of the interface, and the same atoms of each slab alone, for up to three pairs of endings. The values are those of the pair with the highest work of separation less the cost of its two cuts, which is the potential's less what the bare slabs gain in DFT. Band edges are those of the unstrained bulk crystals in HSE06, plus any spin–orbit shift from r²SCAN in VASP, lined up by the atoms' potentials in each slab's middle, and followed to the interface along any field there.", "check_against_measurements": {"summary": "The valence offsets were compared with published measurements on 103 pairs, whatever face was measured, and the conduction offsets on 40, many of them derived from measured gaps. They were 0.91 and 0.93 eV off (root mean square). Half of the valence offsets were within 0.38 eV, but 19 missed by over 1 eV, and the worst by 3.9 eV. Sorted afterwards, those with a face that is said to be made neutral by a partly filled plane, or with a warning of a field, did no better than predicting no change, and those with a gap of over 6 eV were about 1.2 eV off. The work and the dipole are unchecked. About a fifth of the library was added after this comparison: most of its magnets, ordered alloys and semimetals, every crystal of over 24 atoms, and those with Pr, Nd or a noble gas.", "properties": {"valence offset": {"bar": "missed, with a mean error in a change of 0.92 eV, against a bar of 0.35 and 1.76 for predicting no change", "least_change_taken_as_resolved": "0.95 eV"}, "conduction offset": {"bar": "missed, with a mean error in a change of 0.70 eV, against a bar of 0.35 and 1.42 for predicting no change", "least_change_taken_as_resolved": "0.95 eV"}}}, "known_limit": "Our DFT code often warns that a k-mesh, which is shifted off Γ, lacks the crystal's symmetry. For 107 bulk crystals with that warning, the HSE06 gaps were within 0.1 eV of VASP's. Its effect on the slabs is untested.", "warnings": ["Nothing tests how far the two crystals would react in time, or whether this interface could be grown. Other faces, endings or oxygen contents can give very different values."], "caution": "Some of these results are doubtful; see the notes after them.", "substrate": {"formula": "NbFeSb", "space_group": "F-43m", "lattice_lengths_A": [5.91, 5.91, 5.91], "face": "(100)", "cells_in_the_ending": 2, "outer_planes_before_relaxing": "Fe, Nb₂Sb₂ at 1.5 Å, Fe₂ at 3.0 Å", "on_the_relaxed_bare_face": "each element's outermost atom lies at a depth of 0.0 Å for Fe, 1.0 Å for Sb and 1.2 Å for Nb", "hse06_gap_eV": 1.26, "r2scan_rvv10_gap_without_spin_orbit_coupling_eV": 0.75, "spin_orbit_coupling_included": true, "bare_ionisation_energy_eV": 4.49, "bare_electron_affinity_eV": 3.23}, "film": {"formula": "FeGa3", "space_group": "P4_2/mnm", "lattice_lengths_A": [6.168, 6.168, 6.461], "face": "(001)", "cells_in_the_ending": 1, "outer_planes_before_relaxing": "Ga₂, Fe₂Ga₂ at 1.7 Å (the cut goes through a plane of Ga₄, and leaves it partly filled, with Ga₂)", "on_the_relaxed_bare_face": "each element's outermost atom lies at a depth of 0.0 Å for Ga and 1.4 Å for Fe", "note": "The lattice lengths are the unstrained crystal's, and the bare levels the strained film's.", "hse06_gap_eV": 0.92, "r2scan_rvv10_gap_without_spin_orbit_coupling_eV": 0.58, "spin_orbit_coupling_included": true, "bare_ionisation_energy_eV": 4.59, "bare_electron_affinity_eV": 3.67}, "fit": "1 cell of FeGa₃(001) on 2 of NbFeSb(100), with [010] along [001], in 34.9 Å² and 104 atoms; the film is strained by −4.2% and −4.2% in the plane and +4.7% along its normal", "values": {"valence_offset_eV": 0.47, "conduction_offset_eV": 0.14, "work_of_separation_J_per_m2": 2.84, "shortest_distance_across_A": 2.3, "interface_dipole_eV": 0.58, "alignment": "between types I and II, as the two conduction edges are nearly level"}, "standard_errors": {}, "definitions": {"valence_offset_eV": "The film's valence edge less the substrate's.", "conduction_offset_eV": "The film's conduction edge less the substrate's.", "work_of_separation_J_per_m2": "The energy to part the interface into two relaxed slabs, with the film still strained.", "shortest_distance_across_A": "The shortest distance between an atom of the substrate and one of the film.", "interface_dipole_eV": "How far joining raises the film's levels against the substrate's, from where a common vacuum level puts them."}, "search": ["the learned potential PET-MAD, with D3's dispersion, relaxed 32 placings of 2 pairs of endings, and has a work of separation of 2.71 J/m² for this one", "NbFeSb(100) is made neutral by a partly filled outer plane, and ends, before relaxing and in 2 cells of its face, in Fe, Nb₂Sb₂ at 1.5 Å, Fe₂ at 3.0 Å", "FeGa₃ ends, before relaxing and in one cell of its face, in Ga₂, Fe₂Ga₂ at 1.7 Å (the cut goes through a plane of Ga₄, and leaves it partly filled, with Ga₂)"], "other_endings": ["in the same DFT with FeGa₃ ending in another arrangement of the same planes, which ranks 0.30 J/m² behind: valence offset +0.37 eV, conduction offset +0.03 eV, dipole +0.69 eV and work of separation 2.60 J/m², with a bare ionisation energy of 4.81 eV for FeGa₃ and Fe–Fe nearest across (its joined cell's furthest atom, of Ga, moved 0.85 Å; less sure, for next to no gap in the joined cell and states deep in a bare slab's gap)"], "bonding": "shortest distance across 2.30 Å (Ga–Fe, the film's atom first); contacts within 1.17 times their covalent radii and 0.7 Å of both atoms' shortest: Ga–Fe 8.6 per nm² at 2.30–2.60 Å, Ga–Nb 8.6 per nm² at 2.60–2.89 Å, Ga–Sb 5.7 per nm² at 2.70 Å", "structure": {"cell_A": [[4.179, 4.179, 0.0], [-4.179, 4.179, 0.0], [0.0, 0.0, 60.48]], "symbols": "Fe Nb Sb Nb Sb Fe Fe Nb Sb Nb Sb Fe Fe Nb Sb Nb Sb Fe Fe Nb Sb Nb Sb Fe Fe Nb Sb Nb Sb Fe Fe Nb Sb Nb Sb Fe Fe Nb Sb Nb Sb Fe Fe Nb Sb Nb Sb Fe Ga Ga Fe Fe Ga Ga Ga Ga Ga Ga Fe Fe Ga Ga Ga Ga Ga Ga Fe Fe Ga Ga Ga Ga Ga Ga Fe Fe Ga Ga Ga Ga Ga Ga Fe Fe Ga Ga Ga Ga Ga Ga Fe Fe Ga Ga Ga Ga Ga Ga Fe Fe Ga Ga Ga Ga", "substrate_atoms": 48, "positions_from_the_learned_potential_A": [[2.09, 4.18, 6.57], [2.09, 2.29, 7.89], [-0.23, 4.18, 7.57], [2.09, 6.07, 7.89], [-3.96, 4.18, 7.57], [-0.0, 2.09, 9.25], [0.0, 6.27, 9.25], [-4.17, 4.18, 10.66], [2.09, 6.27, 10.75], [-0.01, 4.18, 10.66], [2.09, 2.09, 10.75], [2.09, 4.18, 12.19], [-2.09, 4.18, 12.19], [-2.09, 6.27, 13.66], [-0.0, 4.18, 13.66], [2.09, 6.27, 13.66], [0.0, 0.0, 13.66], [0.0, 2.09, 15.14], [-0.0, 6.27, 15.14], [-0.0, 0.0, 16.62], [2.09, 6.27, 16.62], [0.0, 4.18, 16.62], [-2.09, 6.27, 16.62], [2.09, 4.18, 18.1], [-2.09, 4.18, 18.1], [-2.09, 6.27, 19.57], [0.0, 4.18, 19.57], [-2.09, 2.09, 19.57], [-4.18, 4.18, 19.57], [-0.0, 2.09, 21.05], [-0.0, 6.27, 21.05], [-0.0, 0.0, 22.53], [-2.09, 2.09, 22.53], [0.0, 4.18, 22.53], [-2.09, 6.27, 22.53], [2.09, 4.18, 24.01], [-2.09, 4.18, 24.01], [2.09, 2.1, 25.48], [-0.01, 4.18, 25.49], [2.09, 6.26, 25.48], [-4.18, 4.18, 25.47], [-0.0, 2.07, 26.95], [-0.0, 6.29, 26.96], [-4.15, 4.18, 28.4], [-2.09, 2.12, 28.44], [-0.04, 4.19, 28.46], [-2.09, 6.25, 28.44], [-1.98, 4.18, 29.87], [-1.77, 3.73, 53.68], [1.45, 5.56, 53.91], [0.13, 4.21, 52.43], [2.51, 4.2, 52.3], [-0.23, 1.83, 52.67], [-0.83, 6.32, 52.71], [1.37, 2.86, 50.73], [1.38, 5.63, 50.81], [-1.46, 4.17, 50.68], [-4.17, 4.17, 50.65], [-2.81, 2.93, 49.01], [-2.81, 5.46, 49.0], [-0.71, 2.11, 49.01], [-0.71, 6.26, 49.02], [-4.14, 4.19, 47.39], [-1.48, 4.2, 47.39], [1.37, 5.52, 47.24], [1.37, 2.86, 47.24], [0.09, 4.19, 45.62], [2.65, 4.19, 45.62], [-0.72, 2.1, 45.62], [-0.71, 6.28, 45.62], [1.38, 2.86, 44.01], [1.37, 5.52, 44.0], [-1.49, 4.2, 43.86], [-4.14, 4.19, 43.85], [-2.81, 2.91, 42.24], [-2.81, 5.48, 42.24], [-0.71, 2.11, 42.23], [-0.72, 6.28, 42.24], [-4.14, 4.19, 40.63], [-1.48, 4.2, 40.62], [1.37, 5.52, 40.47], [1.37, 2.86, 40.47], [0.09, 4.19, 38.85], [2.65, 4.19, 38.86], [-0.72, 2.1, 38.85], [-0.71, 6.28, 38.85], [1.38, 2.86, 37.24], [1.37, 5.52, 37.24], [-1.49, 4.2, 37.09], [-4.14, 4.19, 37.08], [-2.81, 2.93, 35.47], [-2.81, 5.46, 35.48], [-0.73, 2.1, 35.45], [-0.73, 6.28, 35.45], [-0.01, 0.01, 33.9], [-1.42, 4.18, 33.8], [1.26, 5.59, 33.68], [1.26, 2.79, 33.69], [0.13, 4.19, 31.96], [2.51, 4.19, 32.31], [-1.33, 2.39, 31.55], [-1.34, 5.98, 31.55], [1.94, 4.18, 30.14], [-3.84, 4.19, 31.23]], "relaxed_positions_A": [[2.09, 4.18, 6.57], [2.09, 2.29, 7.89], [-0.23, 4.18, 7.57], [2.09, 6.07, 7.89], [-3.96, 4.18, 7.57], [-0.0, 2.09, 9.25], [0.0, 6.27, 9.25], [-4.17, 4.18, 10.66], [2.09, 6.27, 10.75], [-0.01, 4.18, 10.66], [2.09, 2.09, 10.75], [2.09, 4.18, 12.19], [-2.09, 4.18, 12.19], [-2.09, 6.27, 13.66], [0.0, 4.18, 13.66], [2.09, 6.27, 13.66], [0.0, 0.0, 13.66], [0.0, 2.09, 15.14], [0.0, 6.27, 15.14], [0.0, 0.0, 16.62], [2.09, 6.27, 16.62], [0.0, 4.18, 16.62], [-2.09, 6.27, 16.62], [2.09, 4.18, 18.1], [-2.09, 4.18, 18.1], [-2.09, 6.27, 19.57], [0.0, 4.18, 19.57], [-2.09, 2.09, 19.57], [-4.18, 4.18, 19.57], [0.0, 2.09, 21.05], [0.0, 6.27, 21.05], [0.0, 0.0, 22.53], [-2.09, 2.09, 22.53], [0.0, 4.18, 22.53], [-2.09, 6.27, 22.53], [2.09, 4.18, 24.01], [-2.09, 4.18, 24.01], [2.09, 2.1, 25.48], [-0.0, 4.18, 25.5], [2.09, 6.26, 25.48], [-4.18, 4.18, 25.47], [-0.0, 2.07, 26.96], [-0.0, 6.29, 26.96], [-4.11, 4.18, 28.43], [-2.09, 2.09, 28.44], [-0.07, 4.18, 28.47], [-2.09, 6.27, 28.44], [-2.02, 4.18, 29.82], [-1.78, 3.72, 53.7], [1.44, 5.55, 53.93], [0.12, 4.2, 52.45], [2.5, 4.2, 52.32], [-0.24, 1.82, 52.69], [-0.84, 6.31, 52.73], [1.36, 2.85, 50.75], [1.37, 5.62, 50.83], [-1.47, 4.17, 50.7], [-4.18, 4.16, 50.67], [-2.82, 2.92, 49.03], [-2.81, 5.45, 49.02], [-0.72, 2.1, 49.03], [-0.72, 6.25, 49.04], [-4.15, 4.18, 47.41], [-1.49, 4.19, 47.41], [1.36, 5.51, 47.26], [1.36, 2.86, 47.26], [0.08, 4.19, 45.64], [2.65, 4.18, 45.64], [-0.73, 2.1, 45.64], [-0.72, 6.27, 45.64], [1.37, 2.85, 44.03], [1.36, 5.51, 44.02], [-1.49, 4.19, 43.88], [-4.15, 4.18, 43.87], [-2.82, 2.9, 42.26], [-2.82, 5.47, 42.26], [-0.72, 2.1, 42.25], [-0.73, 6.27, 42.26], [-4.15, 4.18, 40.65], [-1.49, 4.19, 40.64], [1.36, 5.51, 40.49], [1.36, 2.86, 40.49], [0.08, 4.19, 38.87], [2.65, 4.18, 38.88], [-0.73, 2.1, 38.87], [-0.72, 6.27, 38.87], [1.37, 2.85, 37.26], [1.36, 5.51, 37.26], [-1.49, 4.19, 37.11], [-4.15, 4.18, 37.1], [-2.82, 2.89, 35.5], [-2.82, 5.48, 35.5], [-0.73, 2.1, 35.49], [-0.74, 6.27, 35.48], [-0.01, 0.01, 33.96], [-1.42, 4.18, 33.86], [1.29, 5.59, 33.72], [1.28, 2.78, 33.72], [0.17, 4.18, 32.0], [2.51, 4.18, 32.32], [-1.31, 2.4, 31.58], [-1.31, 5.97, 31.58], [1.92, 4.18, 30.14], [-3.84, 4.18, 31.24]], "largest_force_eV_per_A": 0.006}, "notes_on_the_results": {"warnings": ["Alone, the slab of NbFeSb has states deep in its gap, as a face that isn't fully reconstructed does. Its bare levels, the dipole and the work may therefore be far from a real surface's, and so may the line-up where the crystals hardly bond.", "Alone, the slab of FeGa₃ has states deep in its gap, as a face that isn't fully reconstructed does. Its bare levels, the dipole and the work may therefore be far from a real surface's, and so may the line-up where the crystals hardly bond.", "The joined cell has next to no gap in r²SCAN, so the offsets depend on how the states there are filled.", "The joined cell has rearranged, moving an atom of Ga in FeGa₃ by 1.5 Å, and another search could end elsewhere."]}, "run_times": ["structure search with the learned potential PET-MAD and D3 (104 atoms): 261 s on 16 vCPUs (AMD EPYC).", "r²SCAN+rVV10 potentials and edges of a bulk crystal in our DFT code, 2 runs (3 to 16 atoms): 3 to 7 s each on 16 vCPUs (AMD EPYC).", "HSE06 band edges of a bulk crystal in our DFT code (3 atoms): 11 s on 16 vCPUs (AMD EPYC).", "HSE06 band edges of a bulk crystal in our DFT code (16 atoms): 9 s on 60 vCPUs (AMD EPYC).", "r²SCAN+rVV10 relaxation of a slab in our DFT code, 5 runs (48 to 104 atoms): 93 to 1,176 s each on 16 vCPUs (AMD EPYC, Intel Xeon).", "r²SCAN+rVV10 single point of a slab in our DFT code, 5 runs (48 to 104 atoms): 32 to 233 s each on 16 vCPUs (AMD EPYC, Intel Xeon)."]}